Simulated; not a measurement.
{"material": "I4₁/amd TiO₂(112) on P-43m Cu₃VS₄(100)", "family": "junctions of semiconductors and insulators", "design": {"substrate": "Cu3VS4", "film": "TiO2 I4_1/amd", "fit": 1}, "method": "One abrupt interface between two stoichiometric slabs in vacuum, at 0 K, with the film strained to the substrate. Indices are on the axes of each space group's standard setting. Each crystal was relaxed beforehand in r²SCAN+rVV10 in VASP. The learned potential PET-MAD ranked its faces and endings, and with D3 chose the arrangement, and but for magnetic metals and some other magnets set the film's thinning and inner displacements and each slab's far face, which DFT holds as they are. r²SCAN+rVV10 in our DFT code (PAW, 480 eV, dipole correction) relaxed up to 6 Å on each side of the interface, and the same atoms of each slab alone, for up to three pairs of endings. The values are those of the pair with the highest work of separation less the cost of its two cuts, which is the potential's less what the bare slabs gain in DFT. That pair's bare substrate is then looked up in a table, made once beforehand, of the slabs that this library's calculations relaxed for the same cut of that face. The lowest in the same cell and on the same k-mesh is taken, unless one on another mesh, or in a smaller cell that tiles this one, is clearly lower. Any with more paired anions is passed over. The table's slab is run as it stands, in this cell and on this k-mesh, and here it's 0.25 J/m² lower than the search's own. So the work of separation, the substrate's bare levels and the dipole are that slab's. The bare film is the search's own, and may not be its lowest. The film is then joined to that slab again, as it is wherever under 0.5 J/m² of work is left. On that build the new cell ends 0.08 J/m² above the first, so the first is reported, with none of its values from that build. The field that carries the joined cell's band edges to the interface is still fitted with the search's own slab. Band edges are those of the unstrained bulk crystals in HSE06, plus any spin–orbit shift, lined up by the atoms' potentials in each slab's middle, and followed to the interface along any field there. The spin–orbit shifts of Cu₃VS₄ are from r²SCAN in VASP.", "check_against_measurements": {"summary": "The valence offsets were compared with published measurements on 103 pairs, whatever face was measured, and the conduction offsets on 40, many of them derived from measured gaps. They were 0.91 and 0.93 eV off (root mean square). Half of the valence offsets were within 0.38 eV, but 19 missed by over 1 eV, and the worst by 3.9 eV. Sorted afterwards, those with a face that is said to be made neutral by a partly filled plane, or with a warning of a field, did no better than predicting no change, and those with a gap of over 6 eV were about 1.2 eV off. The work and the dipole are unchecked. About a fifth of the library was added after this comparison: most of its magnets, ordered alloys and semimetals, every crystal of over 24 atoms, and those with Pr, Nd or a noble gas.", "properties": {"valence offset": {"bar": "missed, with a mean error in a change of 0.92 eV, against a bar of 0.35 and 1.76 for predicting no change", "least_change_taken_as_resolved": "0.95 eV"}, "conduction offset": {"bar": "missed, with a mean error in a change of 0.70 eV, against a bar of 0.35 and 1.42 for predicting no change", "least_change_taken_as_resolved": "0.95 eV"}}}, "known_limit": "Our DFT code often warns that a k-mesh, which is shifted off Γ, lacks the crystal's symmetry. For 107 bulk crystals with that warning, the HSE06 gaps were within 0.1 eV of VASP's. Its effect on the slabs is untested.", "warnings": ["Nothing tests how far the two crystals would react in time, or whether this interface could be grown. Other faces, endings or oxygen contents can give very different values."], "caution": "Some of these results are doubtful; see the notes after them.", "substrate": {"formula": "Cu3VS4", "space_group": "P-43m", "lattice_lengths_A": [5.342, 5.342, 5.342], "face": "(100)", "cells_in_the_ending": 2, "outer_planes_before_relaxing": "Cu, S₄ at 1.4 Å, Cu₄V₂ at 2.7 Å", "on_the_relaxed_bare_face": "each element's outermost atom lies at a depth of 0.0 Å for S, 1.2 Å for Cu and 1.3 Å for V", "hse06_gap_eV": 2.0, "r2scan_rvv10_gap_without_spin_orbit_coupling_eV": 1.19, "spin_orbit_coupling_included": true, "bare_ionisation_energy_eV": 6.42, "bare_electron_affinity_eV": 4.42}, "film": {"formula": "TiO2", "space_group": "I4_1/amd", "lattice_lengths_A": [3.785, 3.785, 9.516], "face": "(112)", "cells_in_the_ending": 1, "outer_planes_before_relaxing": "O₂, Ti₂ at 1.0 Å, O₂ at 1.9 Å, O₂ at 2.3 Å", "on_the_relaxed_bare_face": "each element's outermost atom lies at a depth of 0.0 Å for O and 1.0 Å for Ti", "note": "The lattice lengths are the unstrained crystal's, and the bare levels the strained film's.", "hse06_gap_eV": 3.59, "r2scan_rvv10_gap_without_spin_orbit_coupling_eV": 2.48, "spin_orbit_coupling_included": false, "bare_ionisation_energy_eV": 8.76, "bare_electron_affinity_eV": 5.17}, "fit": "2 cells of TiO₂(112) on 2 of Cu₃VS₄(100), with [1-31] along [011], in 57.1 Å² and 176 atoms; the film is strained by −0.2% and −2.1% in the plane and +1.4% along its normal", "values": {"valence_offset_eV": -2.61, "conduction_offset_eV": -1.02, "work_of_separation_J_per_m2": 0.4, "shortest_distance_across_A": 1.87, "interface_dipole_eV": -0.27, "alignment": "staggered (type II), with the lower conduction edge in TiO₂ and the higher valence edge in Cu₃VS₄"}, "standard_errors": {"valence_offset_eV": 0.2, "conduction_offset_eV": 0.2, "interface_dipole_eV": 0.2}, "definitions": {"valence_offset_eV": "The film's valence edge less the substrate's.", "conduction_offset_eV": "The film's conduction edge less the substrate's.", "work_of_separation_J_per_m2": "The energy to part the interface into two relaxed slabs, with the film still strained.", "shortest_distance_across_A": "The shortest distance between an atom of the substrate and one of the film.", "interface_dipole_eV": "How far joining raises the film's levels against the substrate's, from where a common vacuum level puts them.", "standard_errors": "Rough allowances for tied endings, a field in a slab, charge in r²SCAN's bands or a semimetal's gap on the k-mesh. They aren't statistical, and leave out the method's own error."}, "search": ["the learned potential PET-MAD, with D3's dispersion, relaxed 32 placings, and has a work of separation of 0.72 J/m² for this one, against its own bare slabs", "Cu₃VS₄(100) is made neutral by a partly filled outer plane, and ends, before relaxing and in 2 cells of its face, in Cu, S₄ at 1.4 Å, Cu₄V₂ at 2.7 Å", "TiO₂ ends, before relaxing and in one cell of its face, in O₂, Ti₂ at 1.0 Å, O₂ at 1.9 Å, O₂ at 2.3 Å"], "other_endings": [], "bonding": "shortest distance across 1.87 Å (O–Cu, the film's atom first); contacts within 1.17 times their covalent radii and 0.7 Å of both atoms' shortest: O–Cu 1.8 per nm² at 1.87 Å", "structure": {"cell_A": [[5.342, 5.342, 0.0], [-5.342, 5.342, 0.0], [0.0, 0.0, 60.48]], "symbols": "Cu S S S S Cu Cu V Cu Cu V S S S S Cu Cu S S S S Cu Cu V Cu Cu V S S S S Cu Cu S S S S Cu Cu V Cu Cu V S S S S Cu Cu S S S S Cu Cu V Cu Cu V S S S S Cu Cu S S S S Cu Cu V Cu Cu V S S S S Cu O O Ti Ti O O O O Ti Ti O O O O Ti Ti O O O O Ti Ti O O O O Ti Ti O O O O Ti Ti O O O O Ti Ti O O O O Ti Ti O O O O Ti Ti O O O O Ti Ti O O O O Ti Ti O O O O Ti Ti O O O O Ti Ti O O O O Ti Ti O O O O Ti Ti O O O O Ti Ti O O", "substrate_atoms": 80, "positions_from_the_learned_potential_A": [[2.66, 2.67, 7.5], [-1.38, 9.3, 8.66], [1.37, 1.37, 8.66], [-1.42, 3.92, 8.63], [1.41, 6.75, 8.63], [0.0, 7.97, 9.93], [2.63, 5.35, 9.93], [-2.67, 8.01, 9.98], [-0.01, 2.7, 9.92], [-2.64, 5.33, 9.92], [2.67, 8.01, 9.87], [1.4, 3.94, 11.22], [-1.41, 6.74, 11.22], [1.4, 9.28, 11.18], [3.94, 6.74, 11.18], [2.67, 2.67, 12.62], [-2.67, 2.67, 12.58], [3.95, 3.95, 14.0], [1.4, 1.4, 14.0], [-1.4, 3.95, 14.0], [1.4, 6.74, 14.0], [-0.0, 8.01, 15.27], [2.67, 5.34, 15.27], [2.67, 2.67, 15.27], [0.0, 2.67, 15.27], [-2.67, 5.34, 15.27], [-2.67, 2.67, 15.27], [1.4, 3.95, 16.55], [-1.4, 6.74, 16.55], [-3.95, 3.95, 16.55], [3.95, 6.74, 16.55], [2.67, 2.67, 17.95], [-2.67, 2.67, 17.95], [3.95, 3.95, 19.34], [1.4, 1.4, 19.34], [-1.4, 3.95, 19.34], [1.4, 6.74, 19.34], [-0.0, 8.01, 20.62], [2.67, 5.34, 20.62], [2.67, 2.67, 20.62], [0.0, 2.67, 20.62], [-2.67, 5.34, 20.62], [-2.67, 2.67, 20.62], [1.4, 3.95, 21.89], [-1.4, 6.74, 21.89], [-3.95, 3.95, 21.89], [3.95, 6.74, 21.89], [2.67, 2.67, 23.29], [-2.67, 2.67, 23.29], [3.95, 3.95, 24.68], [1.4, 1.4, 24.68], [-1.4, 3.95, 24.68], [1.4, 6.74, 24.68], [-0.0, 8.01, 25.96], [2.67, 5.34, 25.96], [2.67, 2.67, 25.96], [0.0, 2.67, 25.96], [-2.67, 5.34, 25.96], [-2.67, 2.67, 25.96], [1.4, 3.95, 27.23], [-1.4, 6.74, 27.23], [-3.95, 3.95, 27.23], [3.95, 6.74, 27.23], [2.65, 2.66, 28.65], [-2.64, 2.7, 28.62], [3.91, 3.94, 30.05], [-3.94, 6.73, 30.09], [-1.37, 3.98, 30.02], [1.42, 6.74, 29.98], [-0.0, 7.97, 31.26], [2.61, 5.34, 31.34], [-2.67, 8.01, 31.36], [0.01, 2.71, 31.32], [-2.61, 5.35, 31.36], [-2.66, 2.69, 31.24], [1.42, 3.88, 32.64], [-1.4, 6.79, 32.61], [1.37, 9.25, 32.54], [3.9, 6.78, 32.56], [1.87, 7.33, 33.55], [1.66, 8.54, 52.98], [-1.01, 7.37, 52.98], [-2.18, 8.45, 51.99], [0.49, 7.46, 51.99], [2.34, 7.27, 50.96], [-0.33, 8.65, 50.96], [0.29, 0.58, 50.74], [2.96, 4.66, 50.74], [-3.42, 5.92, 49.68], [4.6, 4.66, 49.68], [-4.37, 4.63, 48.69], [3.64, 5.95, 48.69], [-1.08, 8.63, 48.32], [1.59, 7.29, 48.32], [0.6, 8.66, 47.33], [-2.07, 7.25, 47.34], [-0.37, 7.33, 46.33], [2.3, 3.26, 46.34], [2.97, 5.92, 45.98], [0.29, 9.98, 45.96], [4.66, 5.99, 44.97], [-3.35, 4.58, 44.97], [3.69, 4.65, 43.97], [-4.32, 5.93, 43.98], [1.69, 8.59, 43.61], [-0.99, 7.31, 43.6], [-1.96, 8.66, 42.6], [0.71, 7.25, 42.61], [-2.94, 7.33, 41.6], [-0.26, 8.6, 41.61], [0.4, 0.58, 41.25], [3.07, 4.64, 41.23], [-3.25, 5.99, 40.24], [-0.58, 9.92, 40.24], [-4.22, 4.61, 39.25], [3.79, 5.97, 39.26], [-0.95, 8.63, 38.87], [1.73, 7.29, 38.87], [0.78, 8.6, 37.89], [-1.89, 7.32, 37.9], [-0.27, 7.36, 36.82], [2.41, 3.21, 36.8], [3.08, 5.9, 36.65], [0.42, 9.99, 36.64], [-0.41, 0.48, 35.59], [-3.1, 4.76, 35.58], [3.79, 4.65, 34.63], [-4.23, 5.95, 34.64], [1.66, 3.2, 52.98], [-1.01, 2.03, 52.98], [-2.18, 3.11, 51.99], [0.49, 2.12, 51.99], [-3.0, 7.27, 50.96], [-0.33, 3.3, 50.96], [0.29, 5.92, 50.74], [-2.38, 4.66, 50.74], [1.92, 5.92, 49.68], [-0.75, 4.66, 49.68], [0.97, 4.63, 48.69], [-1.7, 5.95, 48.69], [-1.08, 3.29, 48.32], [1.59, 1.94, 48.32], [0.6, 3.32, 47.33], [3.28, 7.25, 47.34], [-0.37, 1.98, 46.33], [-3.04, 3.26, 46.34], [-2.37, 5.92, 45.98], [0.29, 4.64, 45.96], [-0.68, 5.99, 44.97], [1.99, 4.58, 44.97], [-1.66, 4.65, 43.97], [1.02, 5.93, 43.98], [1.69, 3.25, 43.61], [-0.99, 1.97, 43.6], [-1.96, 3.32, 42.6], [0.71, 1.91, 42.61], [2.4, 7.33, 41.6], [-0.26, 3.26, 41.61], [0.4, 5.92, 41.25], [-2.28, 4.64, 41.23], [2.09, 5.99, 40.24], [-0.58, 4.58, 40.24], [1.11, 4.61, 39.24], [-1.55, 5.97, 39.26], [-0.95, 3.28, 38.86], [1.72, 1.95, 38.86], [0.77, 3.26, 37.89], [-1.9, 1.97, 37.89], [-0.27, 2.02, 36.81], [-2.94, 3.19, 36.79], [-2.25, 5.92, 36.63], [0.4, 4.62, 36.59], [-0.46, 5.81, 35.6], [2.28, 4.72, 35.59], [-1.55, 4.63, 34.64], [1.14, 6.05, 34.7]], "relaxed_positions_A": [[2.66, 2.67, 7.5], [-1.38, 9.3, 8.66], [1.37, 1.37, 8.66], [-1.42, 3.92, 8.63], [1.41, 6.75, 8.63], [0.0, 7.97, 9.93], [2.63, 5.35, 9.93], [-2.67, 8.01, 9.98], [-0.01, 2.7, 9.92], [-2.64, 5.33, 9.92], [2.67, 8.01, 9.87], [1.4, 3.94, 11.22], [-1.41, 6.74, 11.22], [1.4, 9.28, 11.18], [3.94, 6.74, 11.18], [2.67, 2.67, 12.62], [-2.67, 2.67, 12.58], [3.95, 3.95, 14.0], [1.4, 1.4, 14.0], [-1.4, 3.95, 14.0], [1.4, 6.74, 14.0], [0.0, 8.01, 15.27], [2.67, 5.34, 15.27], [2.67, 2.67, 15.27], [0.0, 2.67, 15.27], [-2.67, 5.34, 15.27], [-2.67, 2.67, 15.27], [1.4, 3.95, 16.55], [-1.4, 6.74, 16.55], [-3.95, 3.95, 16.55], [3.95, 6.74, 16.55], [2.67, 2.67, 17.95], [-2.67, 2.67, 17.95], [3.95, 3.95, 19.34], [1.4, 1.4, 19.34], [-1.4, 3.95, 19.34], [1.4, 6.74, 19.34], [0.0, 8.01, 20.62], [2.67, 5.34, 20.62], [2.67, 2.67, 20.62], [0.0, 2.67, 20.62], [-2.67, 5.34, 20.62], [-2.67, 2.67, 20.62], [1.4, 3.95, 21.89], [-1.4, 6.74, 21.89], [-3.95, 3.95, 21.89], [3.95, 6.74, 21.89], [2.67, 2.67, 23.29], [-2.67, 2.67, 23.29], [3.95, 3.95, 24.68], [1.4, 1.4, 24.68], [-1.4, 3.95, 24.68], [1.4, 6.74, 24.68], [0.0, 8.01, 25.96], [2.67, 5.34, 25.96], [2.67, 2.67, 25.96], [0.0, 2.67, 25.96], [-2.67, 5.34, 25.96], [-2.67, 2.67, 25.96], [1.4, 3.95, 27.23], [-1.4, 6.74, 27.23], [-3.95, 3.95, 27.23], [3.95, 6.74, 27.23], [2.65, 2.65, 28.65], [-2.64, 2.7, 28.62], [3.91, 3.94, 30.03], [-3.95, 6.72, 30.08], [-1.38, 3.97, 30.03], [1.42, 6.73, 29.97], [-0.01, 7.97, 31.23], [2.61, 5.33, 31.32], [-2.67, 8.01, 31.36], [0.0, 2.7, 31.33], [-2.62, 5.34, 31.36], [-2.67, 2.68, 31.25], [1.41, 3.9, 32.63], [-1.38, 6.78, 32.59], [1.35, 9.24, 32.55], [3.9, 6.75, 32.56], [1.95, 7.39, 33.61], [1.64, 8.55, 52.96], [-1.03, 7.38, 52.96], [-2.2, 8.46, 51.96], [0.47, 7.46, 51.96], [2.32, 7.27, 50.93], [-0.35, 8.65, 50.93], [0.27, 0.58, 50.71], [2.94, 4.66, 50.71], [-3.44, 5.92, 49.66], [4.57, 4.66, 49.65], [-4.39, 4.63, 48.66], [3.62, 5.95, 48.67], [-1.1, 8.63, 48.3], [1.56, 7.29, 48.29], [0.58, 8.66, 47.31], [-2.09, 7.25, 47.31], [-0.39, 7.33, 46.31], [2.28, 3.26, 46.32], [2.95, 5.92, 45.95], [0.27, 9.98, 45.94], [4.64, 5.99, 44.95], [-3.37, 4.58, 44.95], [3.66, 4.66, 43.94], [-4.34, 5.93, 43.95], [1.66, 8.59, 43.59], [-1.01, 7.31, 43.57], [-1.99, 8.66, 42.58], [0.69, 7.25, 42.58], [-2.96, 7.33, 41.58], [-0.29, 8.6, 41.59], [0.38, 0.58, 41.22], [3.04, 4.64, 41.21], [-3.27, 5.99, 40.22], [-0.6, 9.93, 40.22], [-4.24, 4.62, 39.23], [3.78, 5.97, 39.25], [-0.95, 8.62, 38.85], [1.72, 7.31, 38.86], [0.78, 8.61, 37.86], [-1.89, 7.31, 37.87], [-0.28, 7.37, 36.81], [2.4, 3.2, 36.78], [3.08, 5.89, 36.63], [0.42, 10.0, 36.61], [-0.41, 0.48, 35.56], [-3.1, 4.75, 35.54], [3.81, 4.63, 34.63], [-4.21, 5.96, 34.63], [1.64, 3.2, 52.96], [-1.03, 2.03, 52.96], [-2.2, 3.11, 51.96], [0.47, 2.12, 51.96], [-3.02, 7.27, 50.93], [-0.35, 3.31, 50.93], [0.27, 5.92, 50.71], [-2.4, 4.66, 50.71], [1.9, 5.92, 49.66], [-0.77, 4.66, 49.65], [0.95, 4.63, 48.66], [-1.72, 5.95, 48.67], [-1.1, 3.29, 48.3], [1.56, 1.95, 48.29], [0.58, 3.32, 47.31], [3.25, 7.25, 47.31], [-0.39, 1.99, 46.31], [-3.06, 3.26, 46.32], [-2.39, 5.92, 45.95], [0.27, 4.64, 45.94], [-0.7, 5.99, 44.95], [1.97, 4.58, 44.95], [-1.68, 4.66, 43.94], [1.0, 5.93, 43.95], [1.66, 3.25, 43.59], [-1.01, 1.97, 43.57], [-1.99, 3.32, 42.58], [0.69, 1.91, 42.58], [2.38, 7.33, 41.58], [-0.29, 3.26, 41.59], [0.38, 5.92, 41.22], [-2.3, 4.64, 41.21], [2.07, 5.99, 40.22], [-0.6, 4.58, 40.22], [1.1, 4.63, 39.22], [-1.57, 5.97, 39.24], [-0.95, 3.28, 38.85], [1.71, 1.96, 38.85], [0.77, 3.27, 37.86], [-1.9, 1.96, 37.86], [-0.28, 2.02, 36.79], [-2.95, 3.19, 36.77], [-2.25, 5.92, 36.61], [0.4, 4.62, 36.56], [-0.46, 5.82, 35.57], [2.28, 4.72, 35.55], [-1.54, 4.63, 34.62], [1.16, 6.08, 34.7]], "largest_force_eV_per_A": 0.012}, "notes_on_the_results": {"warnings": ["Cu₃VS₄'s bare levels, and so the dipole, are those of its partly filled plane, and may be far from a real surface's. So may the line-up, where the crystals hardly bond.", "In r²SCAN's narrower gaps the two crystals' bands overlap, so charge that passes between them may make the offsets too small.", "Alone, the slab of Cu₃VS₄ has rearranged, moving an atom of Cu by 3.8 Å. Its bare levels are that slab's, and the work is measured against it.", "The comparison with measurements had each search's own bare slabs and joined cell, so it doesn't test a work that is found this way."]}, "run_times": ["structure search with the learned potential PET-MAD and D3 (176 atoms): 378 s on 16 vCPUs (AMD EPYC).", "r²SCAN+rVV10 potentials and edges of a bulk crystal in our DFT code, 2 runs (6 to 8 atoms): 7 to 8 s each on 16 vCPUs (AMD EPYC, Intel Xeon).", "HSE06 band edges of a bulk crystal in our DFT code, 2 runs (6 to 8 atoms): 8 to 13 s each on 16 vCPUs (AMD EPYC).", "r²SCAN+rVV10 relaxation of a slab in our DFT code, 3 runs (80 to 176 atoms): 43 to 453 s each on 16 vCPUs (AMD EPYC).", "r²SCAN+rVV10 single point of a slab in our DFT code, 3 runs (80 to 176 atoms): 70 to 586 s each on 16 vCPUs (AMD EPYC).", "r²SCAN+rVV10 single point of the table's slab in our DFT code (80 atoms): 148 s on 16 vCPUs (Intel Xeon).", "r²SCAN+rVV10 single point of a slab in our DFT code, 2 runs (176 atoms): 264 to 360 s each on 32 vCPUs (AMD EPYC, Intel Xeon).", "r²SCAN+rVV10 single point of a slab in our DFT code, 2 runs (80 to 96 atoms): 43 to 153 s each on 16 vCPUs (AMD EPYC, Intel Xeon).", "potentials and band edges of a bulk crystal in our DFT code, in r²SCAN+rVV10, 2 runs (6 to 8 atoms): 7 to 8 s each on 16 vCPUs (Intel Xeon).", "search of a film's placings with the learned potential PET-MAD and D3 (176 atoms): 94 s on 16 vCPUs (Intel Xeon).", "r²SCAN+rVV10 relaxation of a slab in our DFT code (176 atoms): 240 s on 16 vCPUs (AMD EPYC).", "HSE06 band edges of Cu₃VS₄, at listed points and over the zone, in our DFT code (8 atoms): 15 s on 16 vCPUs (Intel Xeon).", "HSE06 band edges of TiO₂, at listed points and over the zone, in our DFT code (6 atoms): 12 s on 16 vCPUs (AMD EPYC)."]}